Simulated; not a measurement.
{"formula": "Ba3Ni3Zn", "space_group": "Cmcm", "property": "magnetic ground state among collinear orders", "method": {"name": "r²SCAN", "program": "dft", "known_error": "On metals of V to Ni other than oxides and halides in our tests, it told rightly whether a magnet has a net moment or is an antiferromagnet in 82 of 96, made strong magnets' net moments 14% too large on average, and gave moments to 13 of 22 that have no magnetic order. Its competing phases and elements may have used any of our builds. Put on one zero, their energies agreed within 0.13 meV per atom in nine of ten, but about one magnetic run in fifty ended in another state."}, "caution": "Some of these results are doubtful; see the notes after them.", "structure": {"cell": {"a": 4.46, "b": 11.351, "c": 13.761}, "sites": [["Ba", "4c", 0, 0.0175, 0.25], ["Ba", "8f", 0, 0.2669, 0.6072], ["Ni", "4c", 0, 0.3603, 0.25], ["Ni", "8f", 0, 0.4445, 0.0751], ["Zn", "4a", 0, 0, 0]], "relaxed_in": "r²SCAN", "starting_structure": "a guess, made by putting other elements into a known structure and scaling its cell"}, "values": {"magnetic_order": "none", "kind_of_order_is_decided_in_this_method": true, "net_moment_μB_per_formula_unit": 0.0}, "ground_state": {"method": "r²SCAN", "program": "dft", "energy_above_hull_meV_per_atom": 119}, "notes_on_the_results": {"notes": ["The crystal's relaxation moved far from the starting structure.", "No lower state came from starting with parallel or opposed spins."]}}